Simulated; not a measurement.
{"formula": "La2YTaO7", "space_group": "Cmcm", "property": "Bader charges", "method": {"name": "r²SCAN, with Bader's analysis of the density", "program": "our DFT code", "known_error": "In our tests on over 100 crystals, our DFT code's and VASP's mean charges of an element differed by 0.01 e in the median, and by about 0.3 e at most, in perchlorates, where our DFT code's match a calculation with all the electrons."}, "notes": ["Sites are numbered by element in the order of the structure's list, and are given only where an element's atoms differ by 0.05 e or more.", "A Bader charge is not an oxidation state: in a salt it's usually smaller, and in an alloy it also counts how the atoms share the space.", "Our own script averages the atoms' charges, and gives any maximum of the density on a bond between two like atoms of a non-metal or metalloid to those atoms.", "The values leave out spin–orbit coupling.", "The remaining notes are on the crystal's structure and ground state.", "In a wide-gap oxide of Ti, V, Nb, Ta, Mo or W, the gap in r²SCAN is typically 0 to 15% below the measured edge of absorption, by our tests."], "structure": {"cell": {"a": 7.59, "b": 11.022, "c": 7.685}, "sites": [["La", "8g", 0.2345, 0.2666, 0.25], ["Y", "4a", 0, 0, 0], ["Ta", "4b", 0, 0.5, 0], ["O", "4c", 0, 0.1272, 0.25], ["O", "4c", 0, 0.4479, 0.25], ["O", "4c", 0, 0.88, 0.25], ["O", "16h", 0.1932, 0.3803, 0.5274]], "relaxed_in": "r²SCAN", "starting_structure": "a guess, made by putting other elements into another crystal's structure, and relaxing or resizing it with learned potentials"}, "values": {"mean_charges_e": {"La": 2.15, "Y": 2.28, "Ta": 3.03, "O": -1.37}, "charges_of_unlike_sites_e": {"O1": -1.41, "O2": -1.34, "O3": -1.43, "O4": -1.36}, "mean_basin_volumes_Å3": {"La": 18.0, "Y": 13.6, "Ta": 9.1, "O": 14.6}}, "ground_state": {"method": "r²SCAN", "program": "our DFT code", "energy_above_hull_meV_per_atom": 79, "magnetic_order": "none"}, "run_times": {"this_property": ["Our DFT code, r²SCAN single point with Bader charges (22 atoms, 128 k-points): 45 s on 4 vCPUs (AMD EPYC)."]}}